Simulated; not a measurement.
{"material": "a (001) superlattice of perovskite SrTiO₃ and BaZrO₃, with 2 and 2 planes of cations in turn, stress-free", "wanted": "its energy against competing phases", "series": ["a (001) superlattice of perovskite SrTiO₃ and another oxide, with 2 and 2 planes of cations in turn, stress-free: that oxide changes", "a (001) superlattice of perovskite SrTiO₃ and BaZrO₃, stress-free: the number of planes of each changes", "a (hkl) superlattice of perovskite SrTiO₃ and BaZrO₃, with 2 and 2 planes of cations in turn, stress-free: the layers' plane changes"], "method": "Plane-wave PAW DFT in VASP 6.6.1 (a patched build, r10), at 0 K and without spin, in a neutral periodic cell, Sr₄Ba₄Ti₄Zr₄O₂₄. It has a cutoff of 600 eV, mostly the GW potentials, a correction for Pulay stress, and 8 k-points, moved a quarter of a step off Γ. The learned potential PET-MAD searched for distortions from 34 shaken starts, and PBEsol relaxed its lowest 2 minima and went on from the lowest. Each functional relaxed the atoms and the lattice itself, and went on downhill wherever a vibration at Γ was unstable, alone or with a strain, whose stiffness was taken from the learned potential. So only distortions with this cell's period were tried. Each other phase has its own search and relaxations, in a cell and on a k-mesh of its own. HSE06's energies are for the r²SCAN+rVV10 structures, as PBEsol's on a fine k-mesh plus the hybrid's change from it on a coarse one.", "definitions": "A formula unit is that of the undoped host, SrTiO₃, with its share of any added or missing atoms. Energies have no zero-point or thermal part, and no surfaces. A cell's framework is the bonds of the cations on Ti's sites, up to 1.3 times each one's mean length. The cell counts as its phase while it keeps most of the ideal framework's bonds, gains few others, and keeps roughly its shape, so it may be tilted, distorted, or rebuilt around a dopant. Coordinations are Hoppe's effective ones. Other compounds of these elements, which weren't tried, may lie lower.", "known_errors": ["These energies have no check against measurements for such oxides.", "No superlattice has a check against measurements.", "In four cases, finer k-meshes moved these energies by up to 1.5 meV per formula unit (6% of that difference), and HSE06's by up to 4 meV (1% of that one).", "The learned potential slightly favours polar forms. Of the first 135 cells that were searched again from another seed, two ended lower, by 1 and 4 meV per formula unit. "], "a_formula_unit_could_split_into": {"perovskite SrTiO₃": 0.5, "perovskite BaZrO₃": 0.5}, "its energy over the compounds into which it could split, in meV per formula unit": {"r²SCAN+rVV10": 142.0, "PBEsol": 115.9, "LDA": 137.5, "HSE06": 128.9, "methods_agree_on_the_sign": "yes"}, "each_phase_in_r²SCAN+rVV10": {"perovskite": {"space_group": "Pc", "a_b_c_A": [4.089, 4.089, 4.023], "volume_per_formula_unit_A3": 67.25, "mean_bond_A_and_coordination": {"Sr": [2.76, 10.3], "Ba": [2.874, 11.0], "Ti": [1.914, 4.7], "Zr": [2.084, 6.0]}, "framework's_bonds": {"ideal": 48, "lost": 0, "new": 0}, "largest_shift_from_an_ideal_site_A": 0.5, "HSE06_gap_eV": 4.36}, "perovskite SrTiO₃": {"space_group": "Cc", "a_b_c_A": [3.899, 3.899, 3.894], "volume_per_formula_unit_A3": 59.2, "mean_bond_A_and_coordination": {"Sr": [2.743, 11.7], "Ti": [1.949, 5.9]}, "framework's_bonds": {"ideal": 24, "lost": 0, "new": 0}, "largest_shift_from_an_ideal_site_A": 0.13, "HSE06_gap_eV": 3.49}, "perovskite BaZrO₃": {"space_group": "I4/mcm", "a_b_c_A": [4.192, 4.197, 4.192], "volume_per_formula_unit_A3": 73.77, "mean_bond_A_and_coordination": {"Ba": [2.96, 11.9], "Zr": [2.098, 6.0]}, "framework's_bonds": {"ideal": 24, "lost": 0, "new": 0}, "largest_shift_from_an_ideal_site_A": 0.1, "HSE06_gap_eV": 4.75}}, "run_times": ["a search with the learned potential PET-MAD, 3 runs (20 to 40 atoms): 70 to 237 s each on 16 vCPUs (AMD EPYC, Intel Xeon).", "PBEsol relaxation in VASP, 3 runs (40 atoms): 421 to 682 s each on 32 vCPUs (AMD EPYC, Intel Xeon).", "PBEsol forces on displaced atoms in VASP, 7 runs (40 atoms): 1,348 to 2,971 s each on 32 vCPUs (AMD EPYC, Intel Xeon).", "r²SCAN+rVV10 relaxation in VASP (40 atoms): 1,537 s on 32 vCPUs (AMD EPYC).", "PBEsol permittivity and Born charges by perturbation theory in VASP, 2 runs (40 atoms): 2,001 to 3,291 s each on 32 vCPUs (AMD EPYC).", "r²SCAN+rVV10 forces on displaced atoms in VASP, 7 runs (40 atoms): 894 to 1,711 s each on 32 vCPUs (AMD EPYC, Intel Xeon).", "r²SCAN+rVV10 relaxation under constant forces in VASP, 2 runs (40 atoms): 1,398 to 1,670 s each on 32 vCPUs (AMD EPYC, Intel Xeon).", "r²SCAN+rVV10 levels on a fine mesh in VASP (40 atoms): 459 s on 32 vCPUs (Intel Xeon).", "PBEsol relaxation under constant forces in VASP, 2 runs (40 atoms): 310 to 407 s each on 32 vCPUs (AMD EPYC, Intel Xeon).", "PBEsol levels on a fine mesh in VASP, 2 runs (40 atoms): 315 to 503 s each on 32 vCPUs (AMD EPYC).", "LDA relaxation in VASP (40 atoms): 461 s on 32 vCPUs (Intel Xeon).", "LDA forces on displaced atoms in VASP, 3 runs (40 atoms): 351 to 1,801 s each on 32 vCPUs (AMD EPYC).", "LDA permittivity and Born charges by perturbation theory in VASP (40 atoms): 2,342 s on 32 vCPUs (AMD EPYC).", "LDA relaxation under constant forces in VASP, 2 runs (40 atoms): 245 to 379 s each on 32 vCPUs (AMD EPYC, Intel Xeon).", "LDA levels on a fine mesh in VASP (40 atoms): 206 s on 32 vCPUs (Intel Xeon).", "HSE06 single point in VASP, 3 runs (20 to 40 atoms): 317 to 2,891 s each on 32 vCPUs (AMD EPYC).", "dielectric-dependent hybrid single point in VASP (40 atoms): 2,690 s on 32 vCPUs (AMD EPYC).", "PBEsol relaxation in VASP, 6 runs (20 atoms): 125 to 1,376 s each on 16 vCPUs (AMD EPYC, Intel Xeon).", "PBEsol forces on displaced atoms in VASP, 3 runs (20 atoms): 1,087 to 1,289 s each on 16 vCPUs (AMD EPYC).", "r²SCAN+rVV10 relaxation in VASP, 4 runs (20 atoms): 293 to 1,271 s each on 16 vCPUs (AMD EPYC, Intel Xeon).", "PBEsol permittivity and Born charges by perturbation theory in VASP, 2 runs (20 atoms): 784 to 1,308 s each on 16 vCPUs (AMD EPYC).", "r²SCAN+rVV10 forces on displaced atoms in VASP, 5 runs (20 atoms): 593 to 1,099 s each on 16 vCPUs (AMD EPYC).", "LDA relaxation in VASP, 2 runs (20 atoms): 296 to 856 s each on 16 vCPUs (AMD EPYC).", "LDA forces on displaced atoms in VASP, 3 runs (20 atoms): 135 to 508 s each on 16 vCPUs (AMD EPYC).", "PBEsol levels on a fine mesh in VASP, 2 runs (20 atoms): 147 to 176 s each on 16 vCPUs (AMD EPYC, Intel Xeon)."]}